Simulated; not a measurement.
{"material": "I4/mcm Ba₃SiO₅(110) on Pbcn CaNb₂O₆(100)", "family": "junctions of semiconductors and insulators", "design": {"substrate": "CaNb2O6", "film": "Ba3SiO5", "fit": 1}, "method": "One abrupt interface between two stoichiometric slabs in vacuum, at 0 K, with the film strained to the substrate. Indices are on the axes of each space group's standard setting. Each crystal was relaxed beforehand in r²SCAN+rVV10 in VASP. The learned potential PET-MAD ranked its faces and endings, and with D3 chose the arrangement, and but for magnetic metals and some other magnets set the film's thinning and inner displacements and each slab's far face, which DFT holds as they are. r²SCAN+rVV10 in our DFT code (PAW, 480 eV, dipole correction) relaxed up to 6 Å on each side of the interface, and the same atoms of each slab alone, for up to three pairs of endings. The values are those of the pair with the highest work of separation less the cost of its two cuts, which is the potential's less what the bare slabs gain in DFT. That pair's bare film is then compared, by its shape, with a table, made once beforehand, of the substrates that this library's calculations relaxed for the same cut of its face. Here the most like of them lies clearly above the lowest in a cell that tiles this one, of those with no more paired anions. So the film is also started from that lowest slab, strained to fit, and relaxed and run in the same way as the search's. It ends 0.16 J/m² lower, so the work of separation, the film's bare levels and the dipole are that film's. The field that carries the film's band edges to the interface in the joined cell is still fitted with the search's own film. Band edges are those of the unstrained bulk crystals in HSE06, plus any spin–orbit shift, lined up by the atoms' potentials in each slab's middle, and followed to the interface along any field there. The spin–orbit shifts of CaNb₂O₆ and Ba₃SiO₅ are from r²SCAN in VASP.", "check_against_measurements": {"summary": "The valence offsets were compared with published measurements on 103 pairs, whatever face was measured, and the conduction offsets on 40, many of them derived from measured gaps. They were 0.91 and 0.93 eV off (root mean square). Half of the valence offsets were within 0.38 eV, but 19 missed by over 1 eV, and the worst by 3.9 eV. Sorted afterwards, those with a face that is said to be made neutral by a partly filled plane, or with a warning of a field, did no better than predicting no change, and those with a gap of over 6 eV were about 1.2 eV off. The work and the dipole are unchecked. About a fifth of the library was added after this comparison: most of its magnets, ordered alloys and semimetals, every crystal of over 24 atoms, and those with Pr, Nd or a noble gas.", "properties": {"valence offset": {"bar": "missed, with a mean error in a change of 0.92 eV, against a bar of 0.35 and 1.76 for predicting no change", "least_change_taken_as_resolved": "0.95 eV"}, "conduction offset": {"bar": "missed, with a mean error in a change of 0.70 eV, against a bar of 0.35 and 1.42 for predicting no change", "least_change_taken_as_resolved": "0.95 eV"}}}, "known_limit": "Our DFT code often warns that a k-mesh, which is shifted off Γ, lacks the crystal's symmetry. For 107 bulk crystals with that warning, the HSE06 gaps were within 0.1 eV of VASP's. Its effect on the slabs is untested.", "warnings": ["Only those faces of CaNb₂O₆ that have small cells were tried, so it may have one of lower energy.", "Nothing tests how far the two crystals would react in time, or whether this interface could be grown. Other faces, endings or oxygen contents can give very different values."], "caution": "Some of these results are doubtful; see the notes after them.", "substrate": {"formula": "CaNb2O6", "space_group": "Pbcn", "lattice_lengths_A": [14.981, 5.737, 5.206], "face": "(100)", "cells_in_the_ending": 1, "outer_planes_before_relaxing": "Ca, O₄ at 1.4 Å, Nb₂ at 2.5 Å (the cut goes through a plane of Ca₂, and leaves it partly filled, with Ca)", "on_the_relaxed_bare_face": "each element's outermost atom lies at a depth of 0.0 Å for Ca, 0.8 Å for O and 2.0 Å for Nb", "hse06_gap_eV": 5.28, "r2scan_rvv10_gap_without_spin_orbit_coupling_eV": 4.18, "spin_orbit_coupling_included": true, "bare_ionisation_energy_eV": 4.62, "bare_electron_affinity_eV": -0.66}, "film": {"formula": "Ba3SiO5", "space_group": "I4/mcm", "lattice_lengths_A": [7.252, 7.252, 11.241], "face": "(110)", "cells_in_the_ending": 1, "outer_planes_before_relaxing": "BaO, Ba at 0.7 Å, O₂ at 1.3 Å, Ba₂Si₂O₄ at 2.6 Å (the cut goes through a plane of Ba₂O₂, and leaves it partly filled, with BaO)", "on_the_relaxed_bare_face": "each element's outermost atom lies at a depth of 0.0 Å for O, 0.2 Å for Ba and 2.3 Å for Si", "note": "The lattice lengths are the unstrained crystal's, and the bare levels the strained film's.", "hse06_gap_eV": 4.94, "r2scan_rvv10_gap_without_spin_orbit_coupling_eV": 3.93, "spin_orbit_coupling_included": true, "bare_ionisation_energy_eV": 3.75, "bare_electron_affinity_eV": -1.19}, "fit": "1 cell of Ba₃SiO₅(110) on 2 of CaNb₂O₆(100), with [1-11] along [01-1], in 59.7 Å² and 180 atoms; the film is strained by +2.1% and +1.5% in the plane and −1.5% along its normal", "values": {"valence_offset_eV": 1.13, "conduction_offset_eV": 0.78, "work_of_separation_J_per_m2": 1.81, "shortest_distance_across_A": 2.29, "interface_dipole_eV": 0.25, "alignment": "staggered (type II), with the lower conduction edge in CaNb₂O₆ and the higher valence edge in Ba₃SiO₅"}, "standard_errors": {}, "definitions": {"valence_offset_eV": "The film's valence edge less the substrate's.", "conduction_offset_eV": "The film's conduction edge less the substrate's.", "work_of_separation_J_per_m2": "The energy to part the interface into two relaxed slabs, with the film still strained.", "shortest_distance_across_A": "The shortest distance between an atom of the substrate and one of the film.", "interface_dipole_eV": "How far joining raises the film's levels against the substrate's, from where a common vacuum level puts them."}, "search": ["the learned potential PET-MAD, with D3's dispersion, relaxed 64 placings of 3 pairs of endings, and has a work of separation of 2.01 J/m² for this one, against its own bare slabs", "CaNb₂O₆ ends, before relaxing and in one cell of its face, in Ca, O₄ at 1.4 Å, Nb₂ at 2.5 Å (the cut goes through a plane of Ca₂, and leaves it partly filled, with Ca)", "Ba₃SiO₅ ends, before relaxing and in one cell of its face, in BaO, Ba at 0.7 Å, O₂ at 1.3 Å, Ba₂Si₂O₄ at 2.6 Å (the cut goes through a plane of Ba₂O₂, and leaves it partly filled, with BaO)"], "other_endings": ["with Ba₃SiO₅ ending in Ba, O₂ at 0.6 Å, Ba₂Si₂O₄ at 1.9 Å, the search's own cells rank 0.17 J/m² behind in the same DFT, and that pair was taken no further", "with Ba₃SiO₅ ending in Ba₂O₂, Ba at 0.7 Å, O₂ at 1.3 Å, Ba₂Si₂O₄ at 2.6 Å, the search's own cells rank 0.57 J/m² behind in the same DFT, and that pair was taken no further"], "bonding": "shortest distance across 2.29 Å (O–Ca, the film's atom first); contacts within 1.17 times their covalent radii and 0.7 Å of both atoms' shortest: O–Ca 8.4 per nm² at 2.29–2.59 Å, Ba–O 13.4 per nm² at 2.58–3.01 Å", "structure": {"cell_A": [[5.206, 5.737, 0.0], [-5.206, 5.737, 0.0], [0.0, 0.0, 56.0]], "symbols": "Ca O O O O Nb Nb O O O O Nb Nb O O O O Ca Ca O O O O Nb Nb O O O O Nb Nb O O O O Ca Ca O O O O Nb Nb O O O O Nb Nb O O O O Ca Ca O O O O Nb Nb O O O O Nb Nb O O O O Ca Ca O O O O Nb Nb O O O O Nb Nb O O O O Ca Ca O O O O Nb Nb O O O O Nb Nb O O O O Ca Ba O Ba O O Ba Ba Si Si O O O O O O Ba Ba Ba O O Ba O O Ba Ba Si Si O O O O O O Ba Ba Ba O O Ba O O Ba Ba Si Si O O O O O O Ba Ba Ba O O Ba O O Ba Ba Si Si O O O O O O Ba Ba O", "substrate_atoms": 108, "positions_from_the_learned_potential_A": [[-1.23, 9.92, 6.8], [-2.04, 8.07, 7.59], [0.58, 3.45, 7.73], [-0.14, 6.04, 7.79], [2.55, 5.35, 7.89], [-1.56, 6.85, 8.78], [1.05, 4.71, 8.89], [-3.27, 6.57, 9.97], [-0.65, 10.7, 10.02], [-0.65, 7.83, 10.2], [1.95, 3.67, 10.25], [1.04, 1.8, 11.39], [-1.56, 9.68, 11.39], [-2.66, 8.22, 12.38], [-0.06, 8.99, 12.38], [0.49, 0.54, 12.53], [3.09, 5.2, 12.53], [-1.3, 7.02, 13.86], [1.3, 4.45, 13.86], [-0.49, 10.93, 15.19], [-3.09, 6.28, 15.19], [2.66, 3.26, 15.34], [0.06, 2.48, 15.34], [-1.04, 9.68, 16.34], [1.56, 1.79, 16.34], [0.65, 3.66, 17.5], [-1.96, 7.81, 17.5], [3.25, 4.95, 17.72], [0.65, 0.79, 17.72], [1.56, 4.66, 18.88], [-1.04, 6.81, 18.88], [0.06, 5.35, 19.87], [-2.54, 6.13, 19.87], [2.11, 3.41, 20.03], [-0.49, 8.06, 20.03], [1.3, 1.58, 21.35], [-1.3, 9.89, 21.35], [-2.11, 8.06, 22.68], [0.49, 3.41, 22.68], [-0.06, 6.13, 22.83], [2.54, 5.35, 22.83], [-1.56, 6.81, 23.82], [1.06, 4.64, 23.83], [-3.3, 6.55, 24.94], [-0.66, 10.67, 25.04], [-0.67, 7.79, 25.26], [1.96, 3.67, 25.25], [1.06, 1.78, 26.38], [-1.58, 9.71, 26.46], [-2.67, 8.2, 27.43], [-0.08, 9.0, 27.43], [-4.68, 6.26, 27.54], [3.12, 5.16, 27.7], [-1.42, 6.78, 28.84], [-1.23, 4.19, 6.8], [-2.04, 2.34, 7.59], [0.58, 9.19, 7.73], [-0.14, 0.3, 7.79], [-2.66, 5.35, 7.89], [3.65, 6.85, 8.78], [-4.16, 4.71, 8.89], [1.94, 6.57, 9.97], [-0.65, 4.96, 10.02], [-0.65, 2.09, 10.2], [-3.25, 3.67, 10.25], [1.04, 7.54, 11.39], [-1.56, 3.94, 11.39], [2.54, 8.22, 12.38], [-0.06, 3.26, 12.38], [0.49, 6.28, 12.53], [-2.11, 5.2, 12.53], [3.9, 7.02, 13.86], [-3.9, 4.45, 13.86], [-0.49, 5.2, 15.19], [2.11, 6.28, 15.19], [-2.54, 3.26, 15.34], [0.06, 8.22, 15.34], [-1.04, 3.94, 16.34], [1.56, 7.53, 16.34], [0.65, 9.4, 17.5], [3.25, 7.81, 17.5], [-1.96, 4.95, 17.72], [0.65, 6.53, 17.72], [-3.64, 4.66, 18.88], [4.16, 6.81, 18.88], [0.06, 11.08, 19.87], [2.66, 6.13, 19.87], [-3.09, 3.41, 20.03], [-0.49, 2.33, 20.03], [1.3, 7.32, 21.35], [-1.3, 4.16, 21.35], [3.09, 8.06, 22.68], [0.49, 9.15, 22.68], [-0.06, 0.39, 22.83], [-2.66, 5.35, 22.83], [3.64, 6.81, 23.82], [-4.18, 4.67, 23.82], [1.95, 6.51, 25.04], [-0.63, 4.93, 24.93], [-0.65, 2.06, 25.19], [-3.27, 3.61, 25.15], [1.0, 7.52, 26.39], [-1.56, 3.91, 26.26], [2.49, 8.3, 27.35], [-0.07, 3.24, 27.3], [0.5, 6.33, 27.62], [-2.17, 5.32, 27.16], [-3.64, 4.36, 28.68], [-1.14, 7.23, 49.01], [-0.66, 9.49, 49.2], [-3.81, 4.43, 48.71], [1.67, 2.01, 48.18], [1.03, 6.1, 48.04], [3.29, 4.4, 46.96], [-0.44, 3.99, 46.78], [1.33, 7.14, 46.81], [-3.66, 6.98, 46.76], [-2.35, 5.95, 46.64], [-0.01, 8.1, 46.59], [-4.96, 5.99, 46.66], [2.55, 8.23, 47.06], [1.62, 6.18, 45.5], [1.52, 2.38, 45.58], [-3.77, 4.16, 44.95], [-1.14, 1.27, 44.21], [-1.15, 7.11, 44.31], [-1.04, 4.1, 44.35], [-1.18, 9.97, 44.25], [1.49, 4.2, 43.57], [1.53, 8.08, 43.04], [-3.74, 6.05, 43.04], [-1.82, 4.21, 41.74], [-0.41, 9.93, 41.74], [-3.72, 7.05, 41.74], [1.5, 7.08, 41.74], [2.8, 6.06, 41.74], [0.19, 2.33, 41.74], [0.17, 6.11, 41.74], [-2.39, 8.02, 41.74], [-3.74, 6.05, 40.43], [1.52, 8.07, 40.43], [1.49, 4.2, 39.9], [-1.11, 7.07, 39.21], [-1.11, 1.33, 39.22], [-1.11, 9.94, 39.21], [-1.11, 4.2, 39.21], [-3.71, 4.2, 38.52], [1.53, 2.34, 37.99], [1.46, 6.05, 37.99], [3.39, 4.21, 36.68], [-0.41, 4.19, 36.69], [1.48, 7.05, 36.69], [-3.71, 7.08, 36.69], [-2.41, 6.06, 36.68], [0.19, 8.07, 36.68], [0.17, 0.38, 36.69], [2.82, 8.02, 36.68], [1.47, 6.05, 35.38], [1.52, 2.34, 35.38], [-3.71, 4.2, 34.85], [-1.1, 1.35, 34.08], [-1.1, 7.04, 34.26], [-1.1, 4.18, 34.27], [-1.08, 9.89, 34.02], [1.4, 4.19, 33.4], [1.65, 8.08, 32.98], [-3.49, 6.35, 32.88], [-1.96, 4.33, 31.79], [-0.67, 9.7, 31.53], [-3.84, 7.05, 31.43], [1.43, 7.1, 31.66], [2.69, 6.03, 31.49], [0.14, 2.4, 31.63], [0.09, 6.2, 31.93], [-2.56, 7.89, 30.79], [-4.31, 5.82, 30.43], [1.33, 8.12, 30.38], [1.13, 4.33, 29.29], [-1.31, 1.53, 29.23], [-1.41, 4.59, 29.52]], "relaxed_positions_A": [[-1.23, 9.92, 6.8], [-2.04, 8.07, 7.59], [0.58, 3.45, 7.73], [-0.14, 6.04, 7.79], [2.55, 5.35, 7.89], [-1.56, 6.85, 8.78], [1.05, 4.71, 8.89], [-3.27, 6.57, 9.97], [-0.65, 10.7, 10.02], [-0.65, 7.83, 10.2], [1.95, 3.67, 10.25], [1.04, 1.8, 11.39], [-1.56, 9.68, 11.39], [-2.66, 8.22, 12.38], [-0.06, 8.99, 12.38], [0.49, 0.54, 12.53], [3.09, 5.2, 12.53], [-1.3, 7.02, 13.86], [1.3, 4.45, 13.86], [-0.49, 10.93, 15.19], [-3.09, 6.28, 15.19], [2.66, 3.26, 15.34], [0.06, 2.48, 15.34], [-1.04, 9.68, 16.34], [1.56, 1.79, 16.34], [0.65, 3.66, 17.5], [-1.96, 7.81, 17.5], [3.25, 4.95, 17.72], [0.65, 0.79, 17.72], [1.56, 4.66, 18.88], [-1.04, 6.81, 18.88], [0.06, 5.35, 19.87], [-2.54, 6.13, 19.87], [2.11, 3.41, 20.03], [-0.49, 8.06, 20.03], [1.3, 1.58, 21.35], [-1.3, 9.89, 21.35], [-2.11, 8.06, 22.68], [0.49, 3.41, 22.68], [-0.06, 6.13, 22.83], [2.54, 5.35, 22.83], [-1.57, 6.81, 23.82], [1.06, 4.64, 23.83], [-3.29, 6.55, 24.94], [-0.65, 10.67, 25.04], [-0.66, 7.78, 25.25], [1.97, 3.67, 25.25], [1.05, 1.78, 26.39], [-1.58, 9.71, 26.46], [-2.66, 8.19, 27.43], [-0.06, 9.01, 27.42], [-4.69, 6.27, 27.55], [3.11, 5.16, 27.69], [-1.43, 6.77, 28.85], [-1.23, 4.19, 6.8], [-2.04, 2.34, 7.59], [0.58, 9.19, 7.73], [-0.14, 0.3, 7.79], [-2.66, 5.35, 7.89], [3.65, 6.85, 8.78], [-4.16, 4.71, 8.89], [1.94, 6.57, 9.97], [-0.65, 4.96, 10.02], [-0.65, 2.09, 10.2], [-3.25, 3.67, 10.25], [1.04, 7.54, 11.39], [-1.56, 3.94, 11.39], [2.54, 8.22, 12.38], [-0.06, 3.26, 12.38], [0.49, 6.28, 12.53], [-2.11, 5.2, 12.53], [3.9, 7.02, 13.86], [-3.9, 4.45, 13.86], [-0.49, 5.2, 15.19], [2.11, 6.28, 15.19], [-2.54, 3.26, 15.34], [0.06, 8.22, 15.34], [-1.04, 3.94, 16.34], [1.56, 7.53, 16.34], [0.65, 9.4, 17.5], [3.25, 7.81, 17.5], [-1.96, 4.95, 17.72], [0.65, 6.53, 17.72], [-3.64, 4.66, 18.88], [4.16, 6.81, 18.88], [0.06, 11.08, 19.87], [2.66, 6.13, 19.87], [-3.09, 3.41, 20.03], [-0.49, 2.33, 20.03], [1.3, 7.32, 21.35], [-1.3, 4.16, 21.35], [3.09, 8.06, 22.68], [0.49, 9.15, 22.68], [-0.06, 0.39, 22.83], [-2.66, 5.35, 22.83], [3.64, 6.8, 23.82], [-4.18, 4.67, 23.83], [1.96, 6.51, 25.04], [-0.62, 4.93, 24.93], [-0.64, 2.06, 25.19], [-3.25, 3.61, 25.14], [1.0, 7.51, 26.39], [-1.56, 3.91, 26.26], [2.5, 8.29, 27.35], [-0.06, 3.24, 27.31], [0.49, 6.32, 27.62], [-2.18, 5.31, 27.17], [-3.64, 4.35, 28.7], [-1.13, 7.24, 49.01], [-0.65, 9.5, 49.2], [-3.8, 4.44, 48.71], [1.68, 2.01, 48.19], [1.04, 6.11, 48.04], [3.3, 4.41, 46.96], [-0.43, 4.0, 46.79], [1.34, 7.15, 46.81], [-3.65, 6.99, 46.76], [-2.34, 5.96, 46.64], [0.0, 8.11, 46.59], [-4.95, 5.99, 46.66], [2.56, 8.24, 47.06], [1.63, 6.19, 45.5], [1.53, 2.39, 45.58], [-3.76, 4.17, 44.95], [-1.13, 1.27, 44.22], [-1.14, 7.12, 44.31], [-1.03, 4.11, 44.35], [-1.17, 9.98, 44.25], [1.5, 4.21, 43.57], [1.54, 8.08, 43.05], [-3.73, 6.06, 43.05], [-1.81, 4.22, 41.74], [-0.4, 9.93, 41.74], [-3.71, 7.06, 41.74], [1.51, 7.09, 41.74], [2.81, 6.07, 41.74], [0.2, 2.34, 41.74], [0.18, 6.12, 41.74], [-2.38, 8.03, 41.74], [-3.73, 6.06, 40.43], [1.53, 8.08, 40.43], [1.5, 4.21, 39.9], [-1.1, 7.08, 39.21], [-1.1, 1.34, 39.22], [-1.1, 9.95, 39.21], [-1.1, 4.21, 39.21], [-3.7, 4.21, 38.52], [1.54, 2.35, 37.99], [1.47, 6.06, 37.99], [3.4, 4.22, 36.69], [-0.4, 4.2, 36.69], [1.49, 7.06, 36.69], [-3.7, 7.09, 36.69], [-2.4, 6.07, 36.69], [0.2, 8.08, 36.69], [0.18, 0.38, 36.69], [2.83, 8.03, 36.69], [1.48, 6.06, 35.38], [1.53, 2.35, 35.38], [-3.7, 4.21, 34.85], [-1.1, 1.36, 34.08], [-1.09, 7.05, 34.28], [-1.08, 4.18, 34.27], [-1.07, 9.88, 34.02], [1.4, 4.19, 33.39], [1.69, 8.09, 32.97], [-3.5, 6.37, 32.89], [-1.97, 4.36, 31.8], [-0.67, 9.69, 31.54], [-3.85, 7.06, 31.43], [1.44, 7.11, 31.67], [2.67, 6.01, 31.48], [0.12, 2.41, 31.61], [0.08, 6.24, 31.93], [-2.58, 7.9, 30.79], [-4.3, 5.82, 30.44], [1.34, 8.13, 30.38], [1.13, 4.32, 29.32], [-1.31, 1.53, 29.25], [-1.39, 4.58, 29.53]], "largest_force_eV_per_A": 0.011}, "notes_on_the_results": {"warnings": ["CaNb₂O₆'s bare levels, and so the dipole, are those of its partly filled plane, and may be far from a real surface's. So may the line-up, where the crystals hardly bond.", "Ba₃SiO₅'s bare levels, and so the dipole, are those of its partly filled plane, and may be far from a real surface's. So may the line-up, where the crystals hardly bond.", "The joined cell has rearranged, moving an atom of Ca in CaNb₂O₆ by 3.6 Å, and another search could end elsewhere.", "Alone, the slab of Ba₃SiO₅ has rearranged, moving an atom of Ba by 3.5 Å. Its bare levels are that slab's, and the work is measured against it.", "The joined cell is the search's own, and wasn't started again from the lower bare film, so it may not be the lowest. A lower one would have a higher work, and could have another line-up and dipole.", "The comparison with measurements had each search's own bare slabs and joined cell, so it doesn't test a work that is found this way."]}, "run_times": ["structure search with the learned potential PET-MAD and D3 (180 atoms): 423 s on 16 vCPUs (Intel Xeon).", "r²SCAN+rVV10 potentials and edges of a bulk crystal in our DFT code, 2 runs (18 to 36 atoms): 9 to 12 s each on 16 vCPUs (AMD EPYC).", "HSE06 band edges of a bulk crystal in our DFT code (36 atoms): 21 s on 60 vCPUs (AMD EPYC).", "HSE06 band edges of a bulk crystal in our DFT code (18 atoms): 22 s on 16 vCPUs (Intel Xeon).", "r²SCAN+rVV10 relaxation of a slab in our DFT code, 7 runs (72 to 180 atoms): 52 to 457 s each on 16 vCPUs (AMD EPYC, Intel Xeon).", "r²SCAN+rVV10 single point of a slab in our DFT code, 7 runs (72 to 180 atoms): 66 to 376 s each on 16 vCPUs (AMD EPYC, Intel Xeon).", "r²SCAN+rVV10 relaxation of the film that starts from the table's slab in our DFT code (72 atoms): 53 s on 16 vCPUs (Intel Xeon).", "r²SCAN+rVV10 single point of the film that starts from the table's slab in our DFT code (72 atoms): 91 s on 16 vCPUs (Intel Xeon).", "HSE06 band edges of CaNb₂O₆, at listed points and over the zone, in our DFT code (36 atoms): 36 s on 16 vCPUs (AMD EPYC).", "HSE06 band edges of Ba₃SiO₅, at listed points and over the zone, in our DFT code (18 atoms): 20 s on 16 vCPUs (AMD EPYC)."]}